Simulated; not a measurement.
{"formula": "Y4HfPd15", "space_group": "P4/mmm", "property": "plasma frequency and Fermi velocity", "method": {"name": "r²SCAN", "program": "The DFT code and BoltzTraP2 26.3.1", "known_error": "In our tests on 28 metals, its plasma frequencies missed the measured ones by 13% in the median and were mostly too high, most of all in the magnets Fe and FeSn, at 1.7 and 2.6 times the measured."}, "notes": ["BoltzTraP2 interpolated the bands from 1056 irreducible k-points. The sums over the Fermi surface are at 300 K, without spin–orbit coupling. The plasma frequency is Drude's, unscreened. All electrons are taken to have one mean free path λ, which isn't calculated. Correlations that make electrons heavier are left out."], "structure": {"cell": {"a": 4.07, "c": 20.369}, "sites": [["Y", "2g", 0, 0, 0.1977], ["Y", "2g", 0, 0, 0.3989], ["Hf", "1a", 0, 0, 0], ["Pd", "1c", 0.5, 0.5, 0], ["Pd", "2e", 0, 0.5, 0.5], ["Pd", "2h", 0.5, 0.5, 0.1956], ["Pd", "2h", 0.5, 0.5, 0.3987], ["Pd", "4i", 0, 0.5, 0.0935], ["Pd", "4i", 0, 0.5, 0.2974]], "relaxed_in": "r²SCAN", "starting_structure": "a guess, made by putting other elements into another crystal's structure, and relaxing or resizing it with learned potentials"}, "values": {"plasma_frequency_eV": 3.99, "rms_fermi_velocity_1e5_m_per_s": 6.28, "resistivity_times_mean_free_path_1e-16_ohm_m2": 20.9, "lowest_plasma_frequency_eV": 3.93, "highest_plasma_frequency_eV": 4.02, "resistivity_times_mean_free_path_along_best_axis_1e-16_ohm_m2": 19.5, "resistivity_times_mean_free_path_along_worst_axis_1e-16_ohm_m2": 24.4}, "ground_state": {"method": "r²SCAN", "program": "dft", "energy_above_hull_meV_per_atom": 0, "magnetic_order": "none"}, "notes_on_the_results": {"notes": ["The plasma frequency is 4.02 eV in the ab plane and 3.93 along c, with a root mean square of 3.99. On their own k-mesh, these sums have 0.26 states per eV and atom at the Fermi level.", "The resistivity times λ is 19.5 × 10⁻¹⁶ Ω m² in the ab plane and 24.4 along c, with a harmonic mean of 20.9."]}, "run_times": {"this_property": ["r²SCAN single point with band energies, 11 runs (20 atoms, 128 k-points): from 12 s (bands at 40 k-points) to 5.9 min (bands at 320 k-points) on 16 vCPUs, summing to 15 min.", "BoltzTraP2, band interpolation and Boltzmann transport, 5 runs (20 atoms, 13 bands): from 8 s (180 irreducible k-points) to 19 s (1,056 irreducible k-points) on 4 vCPUs (AMD EPYC), summing to 57 s.", "Together these used 4.0 vCPU-hours."]}}